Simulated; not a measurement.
{"series": "C at the grain boundaries of Ag (fcc)", "what_changes": "the boundary", "about": "These values are gathered from the members' own records, and the series may have further members that aren't given here. A pair of members is compared in the methods that have both. The methods disagree on it if two put it in opposite orders, each by more than any stated margin, and it's otherwise too close to tell if one is within that margin. Signs are counted likewise. A percentage is null where the mean size is within the margin. Agreement between methods doesn't show that they're right.", "quantities": [{"quantity": "segregation energy, in eV: the guest's lowest form at the boundary less its lowest in the bulk, so negative where it's bound", "methods_and_checks": ["r²SCAN relaxations, from a learned potential's search, with the other methods as single points on those structures, scaled to their own lattices. They're at 0 K, with one guest in a small periodic cell. In our tests on 14 cases in metals, twice the area moved the lowest segregation energy by 0.04 eV on average (6% of the mean size, and at most 0.20 eV), and the change in the work of separation by 0.05 eV on average (5% of the mean size, and at most 0.39 eV). Harder searches on other potentials found a form over 0.05 eV lower, in the bulk or at the boundary, in none of 40 random cases, and on the faces in 1 of 40. This sort missed its lab check, of segregation energies in metals. Differences between guests' enthalpies in one metal were off by 0.43 eV, or 139% of their measured size. The median of three of our higher-energy boundaries stood for a polycrystal. Ours is the lowest site's energy at 0 K, while a measurement is made hot, and averages over many sites."], "members": [{"member": "Σ11 (113)[1-10] symmetric tilt boundary", "r²SCAN": -0.31, "PBEsol": -0.4, "RPBE": -0.18}, {"member": "Σ5 (210)[001] symmetric tilt boundary", "r²SCAN": -0.34, "PBEsol": -0.44, "RPBE": -0.2}], "agreement": {"margin": 0.05, "all methods": {"on_each_member's_sign": {"agree": 2, "disagree": 0}, "on_each_pair's_order": {"agree": 0, "disagree": 0, "too_close_to_tell": 1}}, "PBEsol against r²SCAN": {"on_each_member's_sign": {"agree": 2, "disagree": 0}, "on_each_pair's_order": {"agree": 0, "disagree": 0, "too_close_to_tell": 1}, "mean_difference": -0.095, "mean_absolute_difference_as_percent_of_the_mean_size": 29.2, "mean_absolute_difference_in_changes_between_members_as_percent_of_their_mean_size": null}, "RPBE against r²SCAN": {"on_each_member's_sign": {"agree": 2, "disagree": 0}, "on_each_pair's_order": {"agree": 0, "disagree": 0, "too_close_to_tell": 1}, "mean_difference": 0.135, "mean_absolute_difference_as_percent_of_the_mean_size": 41.5, "mean_absolute_difference_in_changes_between_members_as_percent_of_their_mean_size": null}}}, {"quantity": "change in the ideal work of separation, in eV for each guest, when the boundary is parted into two free faces, with the guest in its lowest form on or just under either face", "methods_and_checks": ["r²SCAN relaxations, from a learned potential's search, with the other methods as single points on those structures, scaled to their own lattices. They're at 0 K, with one guest in a small periodic cell. In our tests on 14 cases in metals, twice the area moved the lowest segregation energy by 0.04 eV on average (6% of the mean size, and at most 0.20 eV), and the change in the work of separation by 0.05 eV on average (5% of the mean size, and at most 0.39 eV). Harder searches on other potentials found a form over 0.05 eV lower, in the bulk or at the boundary, in none of 40 random cases, and on the faces in 1 of 40. This sort passed its lab check, of the sign of a guest's effect on cohesion in metals. Most of those measurements are loose, and the size of the change is unchecked."], "members": [{"member": "Σ11 (113)[1-10] symmetric tilt boundary", "r²SCAN": 0.0, "PBEsol": -0.01, "RPBE": -0.05}, {"member": "Σ5 (210)[001] symmetric tilt boundary", "r²SCAN": 0.0, "PBEsol": 0.0, "RPBE": -0.04}], "agreement": {"margin": 0.05, "all methods": {"on_each_member's_sign": {"agree": 0, "disagree": 0, "too_close_to_tell": 2}, "on_each_pair's_order": {"agree": 0, "disagree": 0, "too_close_to_tell": 1}}, "PBEsol against r²SCAN": {"on_each_member's_sign": {"agree": 0, "disagree": 0, "too_close_to_tell": 2}, "on_each_pair's_order": {"agree": 0, "disagree": 0, "too_close_to_tell": 1}, "mean_difference": -0.005, "mean_absolute_difference_as_percent_of_the_mean_size": null, "mean_absolute_difference_in_changes_between_members_as_percent_of_their_mean_size": null}, "RPBE against r²SCAN": {"on_each_member's_sign": {"agree": 0, "disagree": 0, "too_close_to_tell": 2}, "on_each_pair's_order": {"agree": 0, "disagree": 0, "too_close_to_tell": 1}, "mean_difference": -0.045, "mean_absolute_difference_as_percent_of_the_mean_size": null, "mean_absolute_difference_in_changes_between_members_as_percent_of_their_mean_size": null}}}]}